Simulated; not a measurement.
{"material": "C2/m Ga₂O₃(100) on Fm-3m MgO(100)", "family": "junctions of semiconductors and insulators", "design": {"substrate": "MgO", "film": "Ga2O3", "fit": 1}, "method": "One abrupt interface between two stoichiometric slabs in vacuum, at 0 K, with the film strained to the substrate. Indices are on the axes of each space group's standard setting. Each crystal was relaxed beforehand in r²SCAN+rVV10 in VASP. The learned potential PET-MAD ranked its faces and endings, and with D3 chose the arrangement, and but for magnetic metals and some other magnets set the film's thinning and inner displacements and each slab's far face, which DFT holds as they are. r²SCAN+rVV10 in our DFT code (PAW, 480 eV, dipole correction) relaxed up to 6 Å on each side of the interface, and the same atoms of each slab alone, for up to three pairs of endings. The values are those of the pair with the highest work of separation less the cost of its two cuts, which is the potential's less what the bare slabs gain in DFT. Band edges are those of the unstrained bulk crystals in HSE06, plus any spin–orbit shift from r²SCAN in VASP, lined up by the atoms' potentials in each slab's middle, and followed to the interface along any field there.", "check_against_measurements": {"summary": "The valence offsets were compared with published measurements on 103 pairs, whatever face was measured, and the conduction offsets on 40, many of them derived from measured gaps. They were 0.91 and 0.93 eV off (root mean square). Half of the valence offsets were within 0.38 eV, but 19 missed by over 1 eV, and the worst by 3.9 eV. Sorted afterwards, those with a face that is said to be made neutral by a partly filled plane, or with a warning of a field, did no better than predicting no change, and those with a gap of over 6 eV were about 1.2 eV off. The work and the dipole are unchecked. About a fifth of the library was added after this comparison: most of its magnets, ordered alloys and semimetals, every crystal of over 24 atoms, and those with Pr, Nd or a noble gas.", "properties": {"valence offset": {"bar": "missed, with a mean error in a change of 0.92 eV, against a bar of 0.35 and 1.76 for predicting no change", "least_change_taken_as_resolved": "0.95 eV"}, "conduction offset": {"bar": "missed, with a mean error in a change of 0.70 eV, against a bar of 0.35 and 1.42 for predicting no change", "least_change_taken_as_resolved": "0.95 eV"}}}, "known_limit": "Our DFT code often warns that a k-mesh, which is shifted off Γ, lacks the crystal's symmetry. For 107 bulk crystals with that warning, the HSE06 gaps were within 0.1 eV of VASP's. Its effect on the slabs is untested.", "warnings": ["Nothing tests how far the two crystals would react in time, or whether this interface could be grown. Other faces, endings or oxygen contents can give very different values."], "substrate": {"formula": "MgO", "space_group": "Fm-3m", "lattice_lengths_A": [4.185, 4.185, 4.185], "face": "(100)", "cells_in_the_ending": 1, "outer_planes_before_relaxing": "MgO, MgO at 2.1 Å", "on_the_relaxed_bare_face": "each element's outermost atom lies at a depth of 0.0 Å for O and 0.0 Å for Mg", "hse06_gap_eV": 6.69, "r2scan_rvv10_gap_without_spin_orbit_coupling_eV": 5.78, "spin_orbit_coupling_included": false, "bare_ionisation_energy_eV": 6.32, "bare_electron_affinity_eV": -0.37}, "film": {"formula": "Ga2O3", "space_group": "C2/m", "lattice_lengths_A": [12.235, 3.04, 5.807], "face": "(100)", "cells_in_the_ending": 1, "outer_planes_before_relaxing": "GaO₂, Ga at 1.0 Å, O₂ at 2.1 Å", "on_the_relaxed_bare_face": "each element's outermost atom lies at a depth of 0.0 Å for O and 0.3 Å for Ga", "note": "The lattice lengths are the unstrained crystal's, and the bare levels the strained film's.", "hse06_gap_eV": 4.17, "r2scan_rvv10_gap_without_spin_orbit_coupling_eV": 2.97, "spin_orbit_coupling_included": true, "bare_ionisation_energy_eV": 8.19, "bare_electron_affinity_eV": 4.02}, "fit": "1 cell of Ga₂O₃(100) on 2 of MgO(100), with [010] along [011], in 17.5 Å² and 76 atoms; the film is strained by +1.9% and −2.6% in the plane and +0.5% along its normal", "values": {"valence_offset_eV": -0.53, "conduction_offset_eV": -3.05, "work_of_separation_J_per_m2": 2.06, "shortest_distance_across_A": 2.05, "interface_dipole_eV": 1.34, "alignment": "staggered (type II), with the lower conduction edge in Ga₂O₃ and the higher valence edge in MgO"}, "standard_errors": {}, "definitions": {"valence_offset_eV": "The film's valence edge less the substrate's.", "conduction_offset_eV": "The film's conduction edge less the substrate's.", "work_of_separation_J_per_m2": "The energy to part the interface into two relaxed slabs, with the film still strained.", "shortest_distance_across_A": "The shortest distance between an atom of the substrate and one of the film.", "interface_dipole_eV": "How far joining raises the film's levels against the substrate's, from where a common vacuum level puts them."}, "search": ["the learned potential PET-MAD, with D3's dispersion, relaxed 32 placings, and has a work of separation of 2.27 J/m² for this one", "MgO ends, before relaxing and in one cell of its face, in MgO, MgO at 2.1 Å", "Ga₂O₃ ends, before relaxing and in one cell of its face, in GaO₂, Ga at 1.0 Å, O₂ at 2.1 Å"], "other_endings": [], "bonding": "shortest distance across 2.05 Å (Ga–O, the film's atom first); contacts within 1.17 times their covalent radii and 0.7 Å of both atoms' shortest: Ga–O 5.7 per nm² at 2.05 Å, O–Mg 11.4 per nm² at 2.06–2.07 Å", "structure": {"cell_A": [[2.959, 0.0, 0.0], [0.0, 5.918, 0.0], [0.0, 0.0, 56.0]], "symbols": "Mg O Mg O Mg O Mg O Mg O Mg O Mg O Mg O Mg O Mg O Mg O Mg O Mg O Mg O Mg O Mg O Mg O Mg O O O Ga Ga O O Ga Ga O O O O Ga Ga O O Ga Ga O O O O Ga Ga O O Ga Ga O O O O Ga Ga O O Ga Ga O O", "substrate_atoms": 36, "positions_from_the_learned_potential_A": [[2.96, 5.92, 7.63], [1.48, 1.48, 7.61], [1.48, 1.48, 9.71], [2.96, 5.92, 9.73], [2.96, 2.96, 11.81], [1.48, 1.48, 11.83], [1.48, 1.48, 13.91], [0.0, 2.96, 13.91], [0.0, 0.0, 16.0], [1.48, 1.48, 16.0], [1.48, 1.48, 18.09], [2.96, 0.0, 18.09], [0.0, 5.91, 20.2], [1.48, 1.48, 20.17], [1.48, 1.48, 22.28], [0.0, 5.9, 22.26], [0.0, 0.06, 24.39], [1.48, 1.48, 24.28], [2.96, 2.96, 7.63], [1.48, 4.44, 7.61], [1.48, 4.44, 9.71], [2.96, 2.96, 9.73], [2.96, 5.92, 11.81], [1.48, 4.44, 11.83], [1.48, 4.44, 13.91], [2.96, 5.92, 13.91], [0.0, 2.96, 16.0], [1.48, 4.44, 16.0], [1.48, 4.44, 18.09], [2.96, 2.96, 18.09], [0.0, 2.97, 20.2], [1.48, 4.44, 20.16], [1.48, 4.44, 22.31], [0.0, 2.98, 22.26], [0.0, 2.9, 24.39], [1.48, 4.44, 24.45], [1.48, 4.69, 48.39], [1.48, 1.32, 48.37], [0.0, 0.04, 48.1], [1.48, 3.01, 47.54], [0.0, 3.02, 46.44], [0.0, 0.01, 46.21], [1.48, 0.05, 45.16], [0.01, 2.92, 44.49], [1.49, 1.69, 44.34], [1.49, 4.33, 44.27], [0.0, 3.11, 42.46], [0.0, 5.8, 42.37], [1.48, 4.55, 42.28], [0.0, 1.5, 41.49], [1.48, 1.54, 40.42], [1.48, 4.41, 40.35], [0.0, 4.46, 39.27], [1.48, 1.41, 38.49], [0.0, 0.16, 38.4], [0.0, 2.85, 38.31], [1.48, 1.62, 36.48], [1.48, 4.31, 36.39], [0.0, 3.07, 36.31], [1.48, 0.02, 35.52], [0.0, 0.06, 34.44], [0.0, 2.93, 34.38], [1.48, 2.97, 33.3], [0.0, 5.84, 32.51], [1.48, 4.59, 32.43], [1.48, 1.36, 32.34], [0.0, 0.15, 30.5], [0.0, 2.81, 30.42], [1.48, 1.57, 30.37], [0.0, 4.44, 29.58], [1.48, 4.47, 28.48], [1.48, 1.45, 28.41], [0.01, 1.48, 27.37], [1.48, 4.44, 26.56], [0.0, 3.1, 26.43], [0.0, 5.78, 26.42]], "relaxed_positions_A": [[2.96, 5.92, 7.63], [1.48, 1.48, 7.61], [1.48, 1.48, 9.71], [2.96, 5.92, 9.73], [2.96, 2.96, 11.81], [1.48, 1.48, 11.83], [1.48, 1.48, 13.91], [0.0, 2.96, 13.91], [0.0, 0.0, 16.0], [1.48, 1.48, 16.0], [1.48, 1.48, 18.09], [2.96, 0.0, 18.09], [0.0, 5.91, 20.19], [1.48, 1.48, 20.2], [1.48, 1.48, 22.29], [0.0, 5.9, 22.29], [0.0, 0.07, 24.4], [1.48, 1.48, 24.32], [2.96, 2.96, 7.63], [1.48, 4.44, 7.61], [1.48, 4.44, 9.71], [2.96, 2.96, 9.73], [2.96, 5.92, 11.81], [1.48, 4.44, 11.83], [1.48, 4.44, 13.91], [2.96, 5.92, 13.91], [0.0, 2.96, 16.0], [1.48, 4.44, 16.0], [1.48, 4.44, 18.09], [2.96, 2.96, 18.09], [0.0, 2.96, 20.19], [1.48, 4.44, 20.19], [1.48, 4.44, 22.3], [0.0, 2.98, 22.29], [0.0, 2.89, 24.4], [1.48, 4.44, 24.5], [1.48, 4.69, 48.39], [1.48, 1.33, 48.37], [0.0, 0.05, 48.1], [1.48, 3.01, 47.53], [0.0, 3.02, 46.43], [0.0, 0.01, 46.21], [1.48, 0.05, 45.16], [0.0, 2.92, 44.49], [1.48, 1.69, 44.34], [1.48, 4.33, 44.27], [0.0, 3.11, 42.45], [0.0, 5.8, 42.36], [1.48, 4.55, 42.28], [0.0, 1.5, 41.49], [1.48, 1.55, 40.41], [1.48, 4.41, 40.35], [0.0, 4.46, 39.27], [1.48, 1.41, 38.48], [0.0, 0.16, 38.4], [0.0, 2.85, 38.31], [1.48, 1.62, 36.48], [1.48, 4.31, 36.39], [0.0, 3.07, 36.31], [1.48, 0.02, 35.52], [0.0, 0.06, 34.44], [0.0, 2.93, 34.38], [1.48, 2.97, 33.3], [0.0, 5.84, 32.51], [1.48, 4.6, 32.43], [1.48, 1.36, 32.34], [0.0, 0.15, 30.51], [0.0, 2.82, 30.44], [1.48, 1.58, 30.35], [0.0, 4.44, 29.57], [1.48, 4.47, 28.49], [1.48, 1.46, 28.43], [0.0, 1.48, 27.37], [1.48, 4.44, 26.55], [0.0, 3.1, 26.46], [0.0, 5.78, 26.45]], "largest_force_eV_per_A": 0.012}, "run_times": ["structure search with the learned potential PET-MAD and D3 (76 atoms): 162 s on 16 vCPUs (AMD EPYC).", "r²SCAN+rVV10 potentials and edges of a bulk crystal in our DFT code, 2 runs (2 to 10 atoms): 6 s each on 16 vCPUs (AMD EPYC, Intel Xeon).", "HSE06 band edges of a bulk crystal in our DFT code, 2 runs (2 to 10 atoms): 4 to 10 s each on 16 vCPUs (AMD EPYC).", "r²SCAN+rVV10 relaxation of a slab in our DFT code, 3 runs (36 to 76 atoms): 31 to 787 s each on 16 vCPUs (AMD EPYC, Intel Xeon).", "r²SCAN+rVV10 single point of a slab in our DFT code, 3 runs (36 to 76 atoms): 9 to 47 s each on 16 vCPUs (AMD EPYC)."]}